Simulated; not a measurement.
{"series": "The head-to-tail 90° wall on (011), a twin that exchanges b and c, by the operation (a,c,b), moving so that each oxygen stays within its own tetrahedron of cations, with N in place of O, with a charge of −1, at (0.25, 0.75, 0.75) of the non-polar parent's cell, in a supercell of 264 sites", "what_changes": "the crystal", "about": "These values are gathered from the members' own records, and the series may have further members that aren't given here. A pair of members is compared in the methods that have both. The methods disagree on it if two put it in opposite orders, each by more than any stated margin, and it's otherwise too close to tell if one is within that margin. Signs are counted likewise. A percentage is null where the mean size is within the margin. Agreement between methods doesn't show that they're right.", "quantities": [{"quantity": "the defect's binding energy to the wall, in eV", "methods_and_checks": ["Plane-wave PAW DFT at 0 K in the DFT code. The structures are r²SCAN+rVV10's, and the other methods are single points on those, scaled to their own lattices. No measured binding energy was found. In cells of 1.5 to 2.25 times the area, those of 54 cases in wurtzites changed on average by 7% of their mean size (one more took another form), three in PbTiO₃ by 27% and nine in HfO₂ by 23%."], "members": [{"member": "HfO₂", "note": "The potential steps by 0.10 V at the wall, and the periodic cell distorts that, which can move this charged defect's energies by about 0.05 eV. At 1 of its places the flat wall was no minimum, and all or part of it moved with no barrier.", "r²SCAN+rVV10": 0.13, "r²SCAN": 0.12, "PBEsol": 0.126, "LDA": 0.141, "HSE06": 0.145}, {"member": "Hf₀.₅Zr₀.₅O₂ (ordered, in planes that alternate along a)", "note": "The potential steps by 0.17 V at the wall, and the periodic cell distorts that, which can move this charged defect's energies by about 0.08 eV. At 1 of its places the flat wall was no minimum, and all or part of it moved with no barrier.", "r²SCAN+rVV10": 0.111, "r²SCAN": 0.103, "PBEsol": 0.114, "LDA": 0.128, "HSE06": 0.13}], "agreement": {"margin": 0.02, "all methods": {"on_each_member's_sign": {"agree": 2, "disagree": 0}, "on_each_pair's_order": {"agree": 0, "disagree": 0, "too_close_to_tell": 1}}, "r²SCAN against r²SCAN+rVV10": {"on_each_member's_sign": {"agree": 2, "disagree": 0}, "on_each_pair's_order": {"agree": 0, "disagree": 0, "too_close_to_tell": 1}, "mean_difference": -0.009, "mean_absolute_difference_as_percent_of_the_mean_size": 7.5, "mean_absolute_difference_in_changes_between_members_as_percent_of_their_mean_size": null}, "PBEsol against r²SCAN+rVV10": {"on_each_member's_sign": {"agree": 2, "disagree": 0}, "on_each_pair's_order": {"agree": 0, "disagree": 0, "too_close_to_tell": 1}, "mean_difference": -0.0005, "mean_absolute_difference_as_percent_of_the_mean_size": 2.9, "mean_absolute_difference_in_changes_between_members_as_percent_of_their_mean_size": null}, "LDA against r²SCAN+rVV10": {"on_each_member's_sign": {"agree": 2, "disagree": 0}, "on_each_pair's_order": {"agree": 0, "disagree": 0, "too_close_to_tell": 1}, "mean_difference": 0.014, "mean_absolute_difference_as_percent_of_the_mean_size": 11.6, "mean_absolute_difference_in_changes_between_members_as_percent_of_their_mean_size": null}, "HSE06 against r²SCAN+rVV10": {"on_each_member's_sign": {"agree": 2, "disagree": 0}, "on_each_pair's_order": {"agree": 0, "disagree": 0, "too_close_to_tell": 1}, "mean_difference": 0.017, "mean_absolute_difference_as_percent_of_the_mean_size": 14.1, "mean_absolute_difference_in_changes_between_members_as_percent_of_their_mean_size": null}}}, {"quantity": "the highest climb to pass the defect, in the harder direction, less the clean wall's barrier, in eV", "methods_and_checks": ["Plane-wave PAW DFT at 0 K in the DFT code. The structures are r²SCAN+rVV10's, and the other methods are single points on those, scaled to their own lattices. These barriers are for a periodic cell, and none has been checked against a measurement. In AlN eight defects' effects on one changed by 100% of their mean size, on average, in a cell of twice the area."], "members": [{"member": "HfO₂", "note": "The potential steps by 0.10 V at the wall, and the periodic cell distorts that, which can move this charged defect's energies by about 0.05 eV. At 1 of its places the flat wall was no minimum, and all or part of it moved with no barrier. Switching carries the defect along, and a wall that leaves it behind wasn't calculated.", "r²SCAN+rVV10": 0.176, "r²SCAN": 0.16, "PBEsol": 0.167, "LDA": 0.182, "HSE06": 0.181}, {"member": "Hf₀.₅Zr₀.₅O₂ (ordered, in planes that alternate along a)", "note": "The potential steps by 0.17 V at the wall, and the periodic cell distorts that, which can move this charged defect's energies by about 0.08 eV. At 1 of its places the flat wall was no minimum, and all or part of it moved with no barrier. Switching carries the defect along, and a wall that leaves it behind wasn't calculated.", "r²SCAN+rVV10": 0.143, "r²SCAN": 0.132, "PBEsol": 0.144, "LDA": 0.154, "HSE06": 0.16}], "agreement": {"margin": 0.02, "all methods": {"on_each_member's_sign": {"agree": 2, "disagree": 0}, "on_each_pair's_order": {"agree": 1, "disagree": 0}}, "r²SCAN against r²SCAN+rVV10": {"on_each_member's_sign": {"agree": 2, "disagree": 0}, "on_each_pair's_order": {"agree": 1, "disagree": 0}, "mean_difference": -0.0135, "mean_absolute_difference_as_percent_of_the_mean_size": 8.5, "mean_absolute_difference_in_changes_between_members_as_percent_of_their_mean_size": 15.2}, "PBEsol against r²SCAN+rVV10": {"on_each_member's_sign": {"agree": 2, "disagree": 0}, "on_each_pair's_order": {"agree": 1, "disagree": 0}, "mean_difference": -0.004, "mean_absolute_difference_as_percent_of_the_mean_size": 3.1, "mean_absolute_difference_in_changes_between_members_as_percent_of_their_mean_size": 30.3}, "LDA against r²SCAN+rVV10": {"on_each_member's_sign": {"agree": 2, "disagree": 0}, "on_each_pair's_order": {"agree": 1, "disagree": 0}, "mean_difference": 0.0085, "mean_absolute_difference_as_percent_of_the_mean_size": 5.3, "mean_absolute_difference_in_changes_between_members_as_percent_of_their_mean_size": 15.2}, "HSE06 against r²SCAN+rVV10": {"on_each_member's_sign": {"agree": 2, "disagree": 0}, "on_each_pair's_order": {"agree": 1, "disagree": 0}, "mean_difference": 0.011, "mean_absolute_difference_as_percent_of_the_mean_size": 6.9, "mean_absolute_difference_in_changes_between_members_as_percent_of_their_mean_size": 36.4}}}]}